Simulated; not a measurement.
{"material": "I4/mmm Ca₄P₂O(001) on I23 Bi₁₂SiO₂₀(100)", "family": "junctions of semiconductors and insulators", "design": {"substrate": "Bi12SiO20", "film": "Ca4P2O", "fit": 1}, "method": "One abrupt interface between two stoichiometric slabs in vacuum, at 0 K, with the film strained to the substrate. Indices are on the axes of each space group's standard setting. Each crystal was relaxed beforehand in r²SCAN+rVV10 in VASP. The learned potential PET-MAD ranked its faces and endings, and with D3 chose the arrangement, and but for magnetic metals and some other magnets set the film's thinning and inner displacements and each slab's far face, which DFT holds as they are. r²SCAN+rVV10 in our DFT code (PAW, 480 eV, dipole correction) relaxed up to 6 Å on each side of the interface, and the same atoms of each slab alone, for up to three pairs of endings. The values are those of the pair with the highest work of separation less the cost of its two cuts, which is the potential's less what the bare slabs gain in DFT. Band edges are those of the unstrained bulk crystals in HSE06, plus any spin–orbit shift, lined up by the atoms' potentials in each slab's middle, and followed to the interface along any field there. The spin–orbit shifts of Bi₁₂SiO₂₀ are HSE06's own, on that build. They're how far the whole zone's edges move, against the mean potential, when the coupling is turned on.", "check_against_measurements": {"summary": "The valence offsets were compared with published measurements on 103 pairs, whatever face was measured, and the conduction offsets on 40, many of them derived from measured gaps. They were 0.91 and 0.93 eV off (root mean square). Half of the valence offsets were within 0.38 eV, but 19 missed by over 1 eV, and the worst by 3.9 eV. Sorted afterwards, those with a face that is said to be made neutral by a partly filled plane, or with a warning of a field, did no better than predicting no change, and those with a gap of over 6 eV were about 1.2 eV off. The work and the dipole are unchecked. About a fifth of the library was added after this comparison: most of its magnets, ordered alloys and semimetals, every crystal of over 24 atoms, and those with Pr, Nd or a noble gas.", "properties": {"valence offset": {"bar": "missed, with a mean error in a change of 0.92 eV, against a bar of 0.35 and 1.76 for predicting no change", "least_change_taken_as_resolved": "0.95 eV"}, "conduction offset": {"bar": "missed, with a mean error in a change of 0.70 eV, against a bar of 0.35 and 1.42 for predicting no change", "least_change_taken_as_resolved": "0.95 eV"}}}, "known_limit": "Our DFT code often warns that a k-mesh, which is shifted off Γ, lacks the crystal's symmetry. For 107 bulk crystals with that warning, the HSE06 gaps were within 0.1 eV of VASP's. Its effect on the slabs is untested.", "warnings": ["Only those faces of Bi₁₂SiO₂₀ that have small cells were tried, so it may have one of lower energy.", "Nothing tests how far the two crystals would react in time, or whether this interface could be grown. Other faces, endings or oxygen contents can give very different values."], "caution": "Some of these results are doubtful; see the notes after them.", "substrate": {"formula": "Bi12SiO20", "space_group": "I23", "lattice_lengths_A": [10.07, 10.07, 10.07], "face": "(100)", "cells_in_the_ending": 1, "outer_planes_before_relaxing": "O₂, Bi₄SiO₄ at 1.0 Å, O₂ at 1.9 Å, O₂ at 2.3 Å", "on_the_relaxed_bare_face": "each element's outermost atom lies at a depth of 0.0 Å for O, 0.7 Å for Bi and 0.8 Å for Si", "hse06_gap_eV": 3.2, "r2scan_rvv10_gap_without_spin_orbit_coupling_eV": 2.82, "spin_orbit_coupling_included": true, "bare_ionisation_energy_eV": 6.61, "bare_electron_affinity_eV": 3.41}, "film": {"formula": "Ca4P2O", "space_group": "I4/mmm", "lattice_lengths_A": [4.483, 4.483, 15.008], "face": "(001)", "cells_in_the_ending": 1, "outer_planes_before_relaxing": "Ca, P at 0.6 Å, Ca₂O at 2.6 Å", "on_the_relaxed_bare_face": "each element's outermost atom lies at a depth of 0.0 Å for Ca, 0.4 Å for P and 2.4 Å for O", "note": "The lattice lengths are the unstrained crystal's, and the bare levels the strained film's.", "hse06_gap_eV": 2.04, "r2scan_rvv10_gap_without_spin_orbit_coupling_eV": 1.58, "spin_orbit_coupling_included": false, "bare_ionisation_energy_eV": 4.01, "bare_electron_affinity_eV": 1.97}, "fit": "5 cells of Ca₄P₂O(001) on 1 of Bi₁₂SiO₂₀(100), with [120] along [001], in 101.4 Å² and 237 atoms; the film is strained by +0.5% and +0.5% in the plane and −0.1% along its normal", "values": {"valence_offset_eV": 1.76, "conduction_offset_eV": 0.6, "work_of_separation_J_per_m2": 1.32, "shortest_distance_across_A": 2.12, "interface_dipole_eV": -0.84, "alignment": "staggered (type II), with the lower conduction edge in Bi₁₂SiO₂₀ and the higher valence edge in Ca₄P₂O"}, "standard_errors": {"work_of_separation_J_per_m2": 0.01, "valence_offset_eV": 0.22, "conduction_offset_eV": 0.22, "interface_dipole_eV": 0.71, "shortest_distance_across_A": 0.04}, "definitions": {"valence_offset_eV": "The film's valence edge less the substrate's.", "conduction_offset_eV": "The film's conduction edge less the substrate's.", "work_of_separation_J_per_m2": "The energy to part the interface into two relaxed slabs, with the film still strained.", "shortest_distance_across_A": "The shortest distance between an atom of the substrate and one of the film.", "interface_dipole_eV": "How far joining raises the film's levels against the substrate's, from where a common vacuum level puts them.", "standard_errors": "Rough allowances for tied endings, a field in a slab, charge in r²SCAN's bands or a semimetal's gap on the k-mesh. They aren't statistical, and leave out the method's own error."}, "search": ["the learned potential PET-MAD, with D3's dispersion, relaxed 32 placings of 2 pairs of endings, and has a work of separation of 1.35 J/m² for this one", "Bi₁₂SiO₂₀ ends, before relaxing and in one cell of its face, in O₂, Bi₄SiO₄ at 1.0 Å, O₂ at 1.9 Å, O₂ at 2.3 Å", "Ca₄P₂O ends, before relaxing and in one cell of its face, in Ca, P at 0.6 Å, Ca₂O at 2.6 Å"], "other_endings": ["in the same DFT with Bi₁₂SiO₂₀ ending in O₂, Bi₄O₂ at 0.5 Å, O₄ at 1.2 Å, Bi₄O₂ at 1.8 Å, which ranks 0.03 J/m² behind: valence offset +2.20 eV, conduction offset +1.03 eV, dipole +0.57 eV and work of separation 1.29 J/m², with a bare ionisation energy of 5.64 eV for Bi₁₂SiO₂₀ and Ca–O nearest across (its joined cell's furthest atom, of O, moved 1.89 Å; less sure, for a rearranged joined cell, a rearranged bare slab and the start of a reaction or of mixing)", "another pair of endings ties with the first, in this ranking or in the potential's alone, so its values could have come first"], "bonding": "shortest distance across 2.12 Å (Ca–O, the film's atom first); contacts within 1.17 times their covalent radii and 0.7 Å of both atoms' shortest: Ca–O 5.9 per nm² at 2.12–2.23 Å, P–Bi 2.0 per nm² at 2.74–2.75 Å", "structure": {"cell_A": [[10.07, 0.0, 0.0], [0.0, 10.07, 0.0], [0.0, 0.0, 56.0]], "symbols": "O O Bi Bi Bi Bi O O O O O O O O Bi Bi Bi Bi O O O O Bi Bi O O Si O O Bi Bi O O O O Bi Bi Bi Bi O O O O O O O O Bi Bi Bi Bi O O O O Bi Bi O O Si O O Bi Bi O O O O Bi Bi Bi Bi O O O O O O O O Bi Bi Bi Bi O O O O Bi Bi O O Si O O Bi Bi O O O O Bi Bi Bi Bi O O O O O O O O Bi Bi Bi Bi O O O O Bi Bi O O Si O O Bi Bi O O Ca P Ca Ca O P Ca Ca P Ca Ca O P Ca Ca P Ca Ca O P Ca Ca P Ca Ca O P Ca Ca P Ca Ca O P Ca Ca P Ca Ca O P Ca Ca P Ca Ca O P Ca Ca P Ca Ca O P Ca Ca P Ca Ca O P Ca Ca P Ca Ca O P Ca Ca P Ca Ca O P Ca Ca P Ca Ca O P Ca Ca P Ca Ca O P Ca Ca P Ca Ca O P Ca Ca P Ca Ca O P Ca", "substrate_atoms": 132, "positions_from_the_learned_potential_A": [[6.63, 5.03, 7.41], [3.43, 5.04, 7.42], [6.82, 9.82, 7.91], [3.25, 0.26, 7.92], [4.97, 6.69, 7.86], [5.09, 3.38, 7.86], [7.86, 7.98, 8.22], [2.21, 2.1, 8.24], [9.87, 3.73, 8.36], [0.2, 6.36, 8.35], [4.95, 1.27, 8.59], [5.12, 8.81, 8.58], [3.08, 7.05, 9.06], [6.98, 3.03, 9.06], [9.78, 8.18, 9.16], [0.28, 1.9, 9.17], [1.93, 5.15, 8.93], [8.12, 4.93, 8.92], [2.47, 9.9, 9.79], [7.6, 0.17, 9.78], [5.77, 6.12, 9.89], [4.3, 3.95, 9.89], [3.26, 8.15, 10.89], [6.81, 1.93, 10.89], [1.31, 2.55, 10.94], [8.75, 7.52, 10.93], [5.03, 5.04, 10.91], [8.76, 2.58, 11.19], [1.31, 7.5, 11.18], [6.82, 8.32, 11.19], [3.25, 1.75, 11.19], [6.08, 4.23, 11.86], [3.99, 5.86, 11.85], [2.44, 0.16, 12.42], [7.63, 9.91, 12.42], [1.83, 4.89, 12.8], [8.24, 5.18, 12.8], [9.92, 1.76, 12.86], [0.15, 8.31, 12.86], [3.05, 3.05, 13.02], [7.02, 7.02, 13.02], [4.9, 8.73, 13.51], [5.17, 1.34, 13.51], [9.94, 6.38, 13.6], [0.13, 3.69, 13.6], [8.08, 1.99, 14.08], [1.99, 8.08, 14.08], [4.89, 3.28, 14.24], [5.18, 6.79, 14.24], [6.86, 0.15, 14.31], [3.21, 9.92, 14.31], [7.51, 4.9, 14.73], [2.56, 5.17, 14.73], [0.95, 0.95, 15.12], [9.12, 9.12, 15.12], [8.31, 3.21, 15.93], [1.76, 6.86, 15.93], [6.38, 7.59, 15.94], [3.69, 2.48, 15.94], [0.0, 0.0, 16.07], [3.69, 7.59, 16.2], [6.38, 2.48, 16.2], [1.76, 3.21, 16.22], [8.31, 6.86, 16.22], [0.95, 9.12, 17.02], [9.12, 0.95, 17.02], [7.51, 5.17, 17.41], [2.56, 4.9, 17.41], [6.86, 9.92, 17.83], [3.21, 0.15, 17.83], [4.89, 6.79, 17.9], [5.18, 3.28, 17.9], [8.08, 8.08, 18.06], [1.99, 1.99, 18.06], [9.94, 3.69, 18.55], [0.13, 6.38, 18.55], [4.9, 1.34, 18.63], [5.17, 8.73, 18.63], [3.05, 7.02, 19.12], [7.02, 3.05, 19.12], [9.92, 8.31, 19.28], [0.15, 1.76, 19.28], [1.83, 5.18, 19.35], [8.24, 4.89, 19.35], [2.48, 9.94, 19.77], [7.59, 0.13, 19.77], [5.99, 5.99, 20.15], [4.08, 4.08, 20.15], [3.28, 8.24, 20.96], [6.79, 1.83, 20.96], [1.34, 2.56, 20.97], [8.73, 7.51, 20.97], [5.04, 5.04, 21.11], [8.73, 2.56, 21.24], [1.34, 7.51, 21.24], [6.79, 8.24, 21.25], [3.28, 1.83, 21.25], [5.96, 4.08, 22.09], [4.11, 5.99, 22.09], [2.52, 0.12, 22.47], [7.55, 9.95, 22.47], [1.85, 4.92, 22.92], [8.23, 5.16, 22.92], [9.94, 1.79, 22.86], [0.14, 8.28, 22.87], [3.01, 3.05, 23.09], [7.07, 7.02, 23.09], [4.97, 8.73, 23.61], [5.11, 1.34, 23.61], [9.91, 6.38, 23.69], [0.16, 3.7, 23.68], [8.07, 2.03, 24.09], [2.01, 8.04, 24.09], [4.77, 3.29, 24.34], [5.31, 6.79, 24.35], [6.8, 0.23, 24.41], [3.28, 9.84, 24.41], [7.39, 4.88, 24.83], [2.67, 5.19, 24.84], [0.85, 1.14, 25.15], [9.23, 8.93, 25.16], [8.12, 3.19, 25.94], [1.96, 6.89, 25.95], [6.6, 7.62, 26.06], [3.48, 2.45, 26.06], [0.01, 0.0, 26.03], [3.83, 7.74, 26.16], [6.26, 2.33, 26.17], [1.48, 2.87, 26.4], [8.6, 7.21, 26.41], [1.16, 9.23, 26.77], [8.93, 0.85, 26.78], [6.04, 7.05, 48.59], [5.04, 0.01, 48.14], [4.03, 8.07, 46.08], [7.05, 9.07, 46.08], [6.04, 7.06, 46.12], [5.04, 0.01, 44.03], [4.03, 3.03, 43.47], [5.04, 0.01, 41.17], [6.05, 7.06, 40.61], [7.05, 9.07, 38.57], [4.03, 8.06, 38.57], [5.04, 0.01, 38.57], [6.04, 7.06, 36.53], [5.04, 0.01, 35.97], [6.04, 7.06, 33.67], [5.04, 0.01, 33.11], [4.03, 8.04, 31.17], [6.99, 9.01, 31.09], [6.0, 7.02, 31.34], [5.03, 0.01, 29.14], [4.8, 2.59, 27.83], [8.06, 1.01, 48.59], [7.05, 4.04, 48.14], [6.04, 2.03, 46.08], [9.06, 3.03, 46.08], [8.06, 1.02, 46.12], [7.05, 4.04, 44.03], [6.04, 7.06, 43.47], [7.05, 4.04, 41.17], [8.06, 1.02, 40.61], [9.07, 3.03, 38.57], [6.04, 2.02, 38.57], [7.05, 4.04, 38.57], [8.06, 1.02, 36.53], [7.05, 4.04, 35.97], [8.06, 1.02, 33.67], [7.05, 4.04, 33.11], [6.05, 2.04, 31.17], [9.06, 3.01, 31.12], [8.06, 0.97, 31.09], [7.21, 3.98, 29.0], [5.27, 7.49, 27.83], [2.02, 9.07, 48.59], [1.01, 2.03, 48.14], [0.0, 0.01, 46.08], [3.02, 1.02, 46.08], [2.02, 9.07, 46.12], [1.01, 2.02, 44.03], [0.0, 5.04, 43.47], [1.01, 2.02, 41.17], [2.02, 9.07, 40.61], [3.02, 1.02, 38.57], [0.0, 0.01, 38.57], [1.01, 2.02, 38.57], [2.02, 9.07, 36.53], [1.01, 2.02, 35.97], [2.02, 9.07, 33.67], [1.01, 2.02, 33.11], [0.0, 0.01, 31.09], [3.09, 1.07, 31.09], [2.01, 9.11, 31.09], [1.15, 2.09, 28.99], [0.0, 5.04, 28.74], [4.03, 3.03, 48.59], [3.02, 6.06, 48.14], [2.02, 4.04, 46.08], [5.03, 5.05, 46.08], [4.03, 3.03, 46.12], [3.02, 6.05, 44.03], [2.02, 9.07, 43.47], [3.02, 6.05, 41.17], [4.03, 3.03, 40.61], [5.04, 5.04, 38.57], [2.02, 4.04, 38.57], [3.02, 6.05, 38.57], [4.03, 3.03, 36.53], [3.02, 6.05, 35.97], [4.03, 3.03, 33.67], [3.03, 6.05, 33.11], [2.1, 4.06, 31.03], [5.04, 5.04, 30.87], [4.07, 3.07, 31.34], [2.86, 6.1, 28.99], [2.2, 9.21, 28.61], [0.0, 5.04, 48.59], [9.06, 8.07, 48.14], [8.06, 6.05, 46.08], [1.01, 7.06, 46.08], [0.0, 5.05, 46.12], [9.07, 8.06, 44.03], [8.06, 1.02, 43.47], [9.07, 8.07, 41.17], [0.0, 5.04, 40.61], [1.01, 7.06, 38.57], [8.06, 6.05, 38.57], [9.07, 8.06, 38.57], [0.0, 5.04, 36.53], [9.07, 8.07, 35.97], [0.0, 5.04, 33.67], [9.07, 8.06, 33.11], [7.98, 6.02, 31.04], [1.01, 7.07, 31.12], [0.0, 5.04, 31.04], [8.94, 8.0, 29.0], [7.86, 0.89, 28.6]], "relaxed_positions_A": [[6.63, 5.03, 7.41], [3.43, 5.04, 7.42], [6.82, 9.82, 7.91], [3.25, 0.26, 7.92], [4.97, 6.69, 7.86], [5.09, 3.38, 7.86], [7.86, 7.98, 8.22], [2.21, 2.1, 8.24], [9.87, 3.73, 8.36], [0.2, 6.36, 8.35], [4.95, 1.27, 8.59], [5.12, 8.81, 8.58], [3.08, 7.05, 9.06], [6.98, 3.03, 9.06], [9.78, 8.18, 9.16], [0.28, 1.9, 9.17], [1.93, 5.15, 8.93], [8.12, 4.93, 8.92], [2.47, 9.9, 9.79], [7.6, 0.17, 9.78], [5.77, 6.12, 9.89], [4.3, 3.95, 9.89], [3.26, 8.15, 10.89], [6.81, 1.93, 10.89], [1.31, 2.55, 10.94], [8.75, 7.52, 10.93], [5.03, 5.04, 10.91], [8.76, 2.58, 11.19], [1.31, 7.5, 11.18], [6.82, 8.32, 11.19], [3.25, 1.75, 11.19], [6.08, 4.23, 11.86], [3.99, 5.86, 11.85], [2.44, 0.16, 12.42], [7.63, 9.91, 12.42], [1.83, 4.89, 12.8], [8.24, 5.18, 12.8], [9.92, 1.76, 12.86], [0.15, 8.31, 12.86], [3.05, 3.05, 13.02], [7.02, 7.02, 13.02], [4.9, 8.73, 13.51], [5.17, 1.34, 13.51], [9.94, 6.38, 13.6], [0.13, 3.69, 13.6], [8.08, 1.99, 14.08], [1.99, 8.08, 14.08], [4.89, 3.28, 14.24], [5.18, 6.79, 14.24], [6.86, 0.15, 14.31], [3.21, 9.92, 14.31], [7.51, 4.9, 14.73], [2.56, 5.17, 14.73], [0.95, 0.95, 15.12], [9.12, 9.12, 15.12], [8.31, 3.21, 15.93], [1.76, 6.86, 15.93], [6.38, 7.59, 15.94], [3.69, 2.48, 15.94], [0.0, 0.0, 16.07], [3.69, 7.59, 16.2], [6.38, 2.48, 16.2], [1.76, 3.21, 16.22], [8.31, 6.86, 16.22], [0.95, 9.12, 17.02], [9.12, 0.95, 17.02], [7.51, 5.17, 17.41], [2.56, 4.9, 17.41], [6.86, 9.92, 17.83], [3.21, 0.15, 17.83], [4.89, 6.79, 17.9], [5.18, 3.28, 17.9], [8.08, 8.08, 18.06], [1.99, 1.99, 18.06], [9.94, 3.69, 18.55], [0.13, 6.38, 18.55], [4.9, 1.34, 18.63], [5.17, 8.73, 18.63], [3.05, 7.02, 19.12], [7.02, 3.05, 19.12], [9.92, 8.31, 19.28], [0.15, 1.76, 19.28], [1.83, 5.18, 19.35], [8.24, 4.89, 19.35], [2.48, 9.94, 19.77], [7.59, 0.13, 19.77], [5.99, 5.99, 20.15], [4.08, 4.08, 20.15], [3.28, 8.24, 20.96], [6.79, 1.83, 20.96], [1.34, 2.56, 20.97], [8.73, 7.51, 20.97], [5.04, 5.04, 21.11], [8.73, 2.56, 21.24], [1.34, 7.51, 21.24], [6.79, 8.24, 21.25], [3.28, 1.83, 21.25], [5.96, 4.08, 22.08], [4.11, 5.99, 22.08], [2.53, 0.11, 22.45], [7.54, 9.96, 22.45], [1.85, 4.92, 22.93], [8.22, 5.15, 22.93], [9.93, 1.8, 22.88], [0.15, 8.27, 22.88], [3.0, 3.04, 23.08], [7.07, 7.03, 23.08], [4.97, 8.72, 23.59], [5.11, 1.35, 23.59], [9.92, 6.37, 23.67], [0.15, 3.7, 23.67], [8.06, 2.04, 24.08], [2.01, 8.03, 24.08], [4.77, 3.28, 24.34], [5.3, 6.79, 24.34], [6.8, 0.24, 24.4], [3.27, 9.83, 24.4], [7.39, 4.9, 24.84], [2.68, 5.17, 24.85], [0.85, 1.12, 25.15], [9.22, 8.95, 25.15], [8.11, 3.19, 25.96], [1.97, 6.88, 25.97], [6.59, 7.64, 26.04], [3.49, 2.44, 26.04], [0.0, 0.0, 26.04], [3.83, 7.76, 26.12], [6.24, 2.32, 26.12], [1.5, 2.87, 26.37], [8.57, 7.21, 26.37], [1.15, 9.22, 26.77], [8.93, 0.86, 26.77], [6.04, 7.05, 48.57], [5.03, 0.01, 48.13], [4.03, 8.07, 46.07], [7.05, 9.07, 46.07], [6.04, 7.06, 46.11], [5.04, 0.01, 44.02], [4.03, 3.03, 43.46], [5.04, 0.01, 41.16], [6.04, 7.05, 40.6], [7.05, 9.07, 38.56], [4.03, 8.06, 38.56], [5.04, 0.01, 38.56], [6.04, 7.05, 36.52], [5.04, 0.01, 35.96], [6.04, 7.06, 33.66], [5.04, 0.01, 33.09], [4.02, 8.04, 31.15], [6.98, 9.01, 31.09], [6.0, 7.02, 31.33], [5.04, 0.01, 29.14], [4.82, 2.55, 27.81], [8.06, 1.01, 48.57], [7.05, 4.04, 48.13], [6.04, 2.02, 46.07], [9.06, 3.03, 46.07], [8.06, 1.01, 46.11], [7.05, 4.03, 44.02], [6.04, 7.06, 43.46], [7.05, 4.03, 41.16], [8.06, 1.01, 40.6], [9.06, 3.03, 38.56], [6.04, 2.02, 38.56], [7.05, 4.03, 38.56], [8.06, 1.01, 36.52], [7.05, 4.03, 35.96], [8.06, 1.01, 33.66], [7.05, 4.03, 33.09], [6.05, 2.04, 31.15], [9.06, 3.01, 31.11], [8.06, 0.97, 31.09], [7.22, 3.94, 28.99], [5.25, 7.53, 27.81], [2.01, 9.07, 48.57], [1.01, 2.02, 48.13], [-0.0, 0.01, 46.07], [3.02, 1.02, 46.07], [2.02, 9.07, 46.11], [1.01, 2.02, 44.02], [0.0, 5.04, 43.46], [1.01, 2.02, 41.16], [2.02, 9.07, 40.6], [3.02, 1.01, 38.56], [0.0, 0.01, 38.56], [1.01, 2.02, 38.56], [2.02, 9.07, 36.52], [1.01, 2.02, 35.96], [2.02, 9.07, 33.66], [1.01, 2.02, 33.09], [0.0, 0.01, 31.11], [3.09, 1.07, 31.09], [2.01, 9.11, 31.09], [1.16, 2.1, 28.98], [0.0, 5.04, 28.73], [4.03, 3.02, 48.57], [3.02, 6.05, 48.13], [2.01, 4.04, 46.07], [5.03, 5.04, 46.07], [4.03, 3.03, 46.11], [3.02, 6.05, 44.02], [2.02, 9.07, 43.46], [3.02, 6.05, 41.16], [4.03, 3.03, 40.6], [5.04, 5.04, 38.56], [2.02, 4.03, 38.56], [3.02, 6.05, 38.56], [4.03, 3.03, 36.52], [3.02, 6.05, 35.96], [4.03, 3.03, 33.66], [3.02, 6.05, 33.09], [2.1, 4.06, 31.03], [5.04, 5.04, 30.86], [4.07, 3.06, 31.33], [2.86, 6.14, 28.99], [2.19, 9.23, 28.62], [0.0, 5.04, 48.57], [9.06, 8.07, 48.13], [8.06, 6.05, 46.07], [1.01, 7.06, 46.07], [0.0, 5.04, 46.11], [9.06, 8.06, 44.02], [8.06, 1.01, 43.46], [9.06, 8.06, 41.16], [0.0, 5.04, 40.6], [1.01, 7.05, 38.56], [8.06, 6.05, 38.56], [9.06, 8.06, 38.56], [0.0, 5.04, 36.52], [9.06, 8.06, 35.96], [0.0, 5.04, 33.66], [9.07, 8.06, 33.09], [7.97, 6.02, 31.03], [1.01, 7.07, 31.11], [0.0, 5.04, 31.03], [8.92, 7.98, 28.98], [7.88, 0.86, 28.61]], "largest_force_eV_per_A": 0.079}, "notes_on_the_results": {"warnings": ["The crystals have begun to react or mix, and the values include that. These atoms have lost at least half of their shortest bonds to their own crystal, and are bonded to the other: 2 Ca of Ca₄P₂O (from O to O).", "The comparison with measurements had no search of the whole zone, and took every spin–orbit shift from r²SCAN, so it doesn't test how the edges of Bi₁₂SiO₂₀ are found here."]}, "run_times": ["structure search with the learned potential PET-MAD and D3 (237 atoms): 917 s on 16 vCPUs (Intel Xeon).", "r²SCAN+rVV10 potentials and edges of a bulk crystal in our DFT code, 2 runs (7 to 33 atoms): 5 to 11 s each on 16 vCPUs (AMD EPYC).", "HSE06 band edges of a bulk crystal in our DFT code (33 atoms): 18 s on 60 vCPUs (AMD EPYC).", "HSE06 band edges of a bulk crystal in our DFT code (7 atoms): 6 s on 16 vCPUs (AMD EPYC).", "r²SCAN+rVV10 relaxation of a slab in our DFT code, 5 runs (105 to 237 atoms): 184 to 2,392 s each on 16 vCPUs (AMD EPYC, Intel Xeon).", "r²SCAN+rVV10 single point of a slab in our DFT code, 5 runs (105 to 237 atoms): 67 to 461 s each on 16 vCPUs (Intel Xeon).", "HSE06 band edges of Bi₁₂SiO₂₀, at listed points and over the zone, in our DFT code (33 atoms): 38 s on 16 vCPUs (AMD EPYC).", "HSE06 band edges of Bi₁₂SiO₂₀ over the zone, without and with spin–orbit coupling, each started from r²SCAN, in our DFT code (33 atoms): 369 s on 16 vCPUs (Intel Xeon).", "HSE06 band edges of Ca₄P₂O, at listed points and over the zone, in our DFT code (7 atoms): 11 s on 16 vCPUs (AMD EPYC)."]}